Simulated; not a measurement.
{"title": "Ordered monolayers of R–SH (R = biphenyl-4-yl) on bare Rh(111)", "method": "Plane-wave PAW DFT in VASP 6.6.1, at 0 K with no vibrations. rev-vdW-DF2 relaxed the structures, and r²SCAN+rVV10, optB88-vdW and BEEF-vdW are single points on those. The three vdW-DFs use VASP's recommended PAW datasets at 500 eV, and r²SCAN+rVV10 harder ones at 600 eV. The single points have real-space projectors, a dipole correction and on a metal a finer mesh of k-points than the relaxations. Smearing is Gaussian, of 0.15 eV on a metal and otherwise 0.03, and energies are extrapolated to none. At each density, rigid molecules with extended chains were packed from random starts, the learned potential PET-MAD-S with D3 relaxed and varied the best of those, and DFT relaxed the lowest few. The free molecule is the lowest of up to four conformers, with its chain extended.", "known_errors": "This kind of calculation missed our marks against measured monolayers, each of which was compared at its measured density, or else at the one with the lowest energy per molecule. For 33 layers the change of work function was off by 0.5 to 0.6 eV (69 to 87%, by the functional), mostly too negative, which is about as poor as guessing one value. Only 8 of those were measured from a clean face, and there rev-vdW-DF2 was off by 0.4 eV (56%). The tilts of 22 were off by 23° (109%), mostly too large. The thicknesses of 13 were off by 18%, and the densities of 18 by 19%, both mostly too small. The energies are unchecked. A second, harder search of 55 random layers found a packing over 0.1 eV lower for 3 of them, by up to 0.3 eV (16%). It moved their changes of work function, which depend strongly on the packing, by about 0.14 eV (12%) on average, and by up to 1.6 eV. Finer k-points moved 16 layers' energies by at most 0.02 eV (0.3% on average). The layer is a perfect crystal with at most three molecules in its cell, on a flat face. So small a cell can space the heads unevenly, which overstates a layer's crowding. A real layer has disordered chains, domains and pinholes, and may rebuild the face, as thiolates do on Cu, Ag and Au by binding adatoms. The search started from the stated form of the head, with acidic protons free to move, so another form may be lower. No barrier to forming the layer, or to its falling apart, was calculated. The energies leave out the entropy that a gas loses on binding, and any solvent, so they don't by themselves say which density forms. ", "face": {"name": "bare Rh(111)", "made": "The slab was cut from the bulk crystal, with 4 atomic layers. The lowest 2 are held at the bulk's places. It keeps the lattice constants of r²SCAN+rVV10, and was relaxed again in each layer's own cell.", "caveat": "In r²SCAN+rVV10 this slab is slightly lower with weak magnetic moments, which are probably an artefact of the functional."}, "molecule": {"formula": "C₁₂H₁₀S", "smiles": "Sc1ccc(cc1)c1ccccc1", "R": "biphenyl-4-yl"}, "equation": "R–SH → RS* + ½ H₂", "notation": "* marks what is on the face, and a negative energy is downhill from the clean face and the gas. A tilt is from the face's normal, and the thickness runs from the clean face's highest atom to each molecule's highest, both other than H, and is averaged over the cell's molecules. The change of work function is that of the vacuum level over the face, against that under the slab.", "layers": [{"molecules_per_nm²": 4.6, "area_per_molecule_Å²": 21.7, "molecules_in_the_cell": 2, "k_points": "7×7", "energy_of_the_equation_per_molecule_eV": {"rev-vdW-DF2": -2.36, "r²SCAN+rVV10": -2.62, "optB88-vdW": -2.52, "BEEF-vdW": -1.66}, "energy_per_area_in_rev-vdW-DF2_eV_per_nm²": -10.8, "change_of_work_function_eV": {"rev-vdW-DF2": -2.27, "r²SCAN+rVV10": -2.23, "optB88-vdW": -2.21, "BEEF-vdW": -2.07}, "work_function_of_the_clean_slab_eV": {"rev-vdW-DF2": 5.46, "r²SCAN+rVV10": 5.25, "optB88-vdW": 5.46, "BEEF-vdW": 5.36}, "tilt_of_each_tail_degrees": [7, 17], "thickness_Å": 10.3, "each_molecule's_bonds_to_the_face_Å": ["S–Rh 2.24, S–Rh 2.27, S–Rh 2.28", "S–Rh 2.25, S–Rh 2.28, S–Rh 2.48"], "packings_relaxed_with_the_potential": 67, "DFT's_other_packings_above_it_eV_per_molecule": [0.0, 0.05]}, {"molecules_per_nm²": 4.02, "area_per_molecule_Å²": 24.9, "molecules_in_the_cell": 2, "k_points": "6×6", "energy_of_the_equation_per_molecule_eV": {"rev-vdW-DF2": -2.55, "r²SCAN+rVV10": -2.81, "optB88-vdW": -2.75, "BEEF-vdW": -1.89}, "energy_per_area_in_rev-vdW-DF2_eV_per_nm²": -10.3, "change_of_work_function_eV": {"rev-vdW-DF2": -1.81, "r²SCAN+rVV10": -1.76, "optB88-vdW": -1.76, "BEEF-vdW": -1.61}, "work_function_of_the_clean_slab_eV": {"rev-vdW-DF2": 5.45, "r²SCAN+rVV10": 5.24, "optB88-vdW": 5.45, "BEEF-vdW": 5.36}, "tilt_of_each_tail_degrees": [35, 35], "thickness_Å": 9.2, "each_molecule's_bonds_to_the_face_Å": ["S–Rh 2.29, S–Rh 2.30, S–Rh 2.66", "S–Rh 2.29, S–Rh 2.31, S–Rh 2.67"], "packings_relaxed_with_the_potential": 77, "DFT's_other_packings_above_it_eV_per_molecule": [0.09, 0.18]}, {"molecules_per_nm²": 3.22, "area_per_molecule_Å²": 31.1, "molecules_in_the_cell": 1, "k_points": "6×9", "energy_of_the_equation_per_molecule_eV": {"rev-vdW-DF2": -2.61, "r²SCAN+rVV10": -2.88, "optB88-vdW": -2.8, "BEEF-vdW": -1.95}, "energy_per_area_in_rev-vdW-DF2_eV_per_nm²": -8.4, "change_of_work_function_eV": {"rev-vdW-DF2": -1.54, "r²SCAN+rVV10": -1.49, "optB88-vdW": -1.51, "BEEF-vdW": -1.34}, "work_function_of_the_clean_slab_eV": {"rev-vdW-DF2": 5.46, "r²SCAN+rVV10": 5.25, "optB88-vdW": 5.46, "BEEF-vdW": 5.37}, "tilt_of_each_tail_degrees": [47], "thickness_Å": 7.9, "each_molecule's_bonds_to_the_face_Å": ["S–Rh 2.27, S–Rh 2.29, S–Rh 2.99"], "packings_relaxed_with_the_potential": 51, "DFT's_other_packings_above_it_eV_per_molecule": [0.05, 0.2]}], "between_the_densities": {"molecules_per_nm²_with_the_lowest_energy_per_molecule": {"rev-vdW-DF2": 3.22, "r²SCAN+rVV10": 3.22, "optB88-vdW": 3.22, "BEEF-vdW": 3.22}, "one_density_is_within_0.05_eV_of_the_lowest_in_every_method": true, "energy_of_each_added_molecule_eV": {"from 3.22 to 4.02 per nm²": {"rev-vdW-DF2": -2.3, "r²SCAN+rVV10": -2.5, "optB88-vdW": -2.5, "BEEF-vdW": -1.6}, "from 4.02 to 4.60 per nm²": {"rev-vdW-DF2": -1.0, "r²SCAN+rVV10": -1.3, "optB88-vdW": -1.0, "BEEF-vdW": -0.1}}, "note": "An added molecule's energy is a small difference between two layers, which magnifies their errors several times."}, "structure_of_one_layer": {"molecules_per_nm²": 4.6, "cell_Å": [[-1.339, 6.959, 0.0], [-5.357, -4.639, 0.0], [0.0, 0.0, 36.0]], "atoms_Å": ["Rh -1.34 3.87 1.00 held", "Rh -5.36 -1.55 3.19 held", "Rh -4.02 -2.32 5.34", "Rh -4.01 3.82 7.57", "Rh -2.68 1.55 1.00 held", "Rh -1.34 0.77 3.19 held", "Rh 0.00 0.00 5.36", "Rh -5.31 1.55 7.58", "Rh -5.36 1.55 1.00 held", "Rh -4.02 0.77 3.19 held", "Rh -2.67 -0.01 5.38", "Rh -1.36 -0.74 7.59", "Rh -1.34 -0.77 1.00 held", "Rh -1.34 5.41 3.19 held", "Rh -5.35 -0.01 5.36", "Rh -3.99 -0.77 7.59", "Rh -4.02 3.87 1.00 held", "Rh -2.68 3.09 3.19 held", "Rh -1.34 2.33 5.38", "Rh -5.38 -3.09 7.57", "Rh -5.36 -3.09 1.00 held", "Rh -5.36 3.09 3.19 held", "Rh -4.02 2.31 5.38", "Rh -2.69 1.53 7.53", "Rh -4.02 -0.77 1.00 held", "Rh -2.68 -1.55 3.19 held", "Rh -2.68 4.63 5.36", "Rh -1.37 3.82 7.60", "S -6.66 0.80 9.20", "C -6.69 1.00 10.97", "C -5.68 1.70 11.65", "C -5.79 1.86 13.03", "C -6.89 1.35 13.74", "C -7.88 0.66 13.03", "C -7.78 0.47 11.66", "C -7.01 1.47 15.21", "C -5.89 1.33 16.05", "C -6.03 1.39 17.44", "C -7.29 1.58 18.01", "C -8.40 1.73 17.19", "C -8.27 1.68 15.81", "H -4.84 2.12 11.09", "H -5.02 2.43 13.56", "H -8.73 0.23 13.56", "H -8.54 -0.10 11.11", "H -4.91 1.14 15.61", "H -5.15 1.25 18.07", "H -7.39 1.62 19.10", "H -9.39 1.91 17.63", "H -9.14 1.82 15.17", "S -4.21 -2.27 9.31", "C -5.06 -2.05 10.87", "C -4.37 -1.33 11.85", "C -4.82 -1.35 13.16", "C -5.98 -2.05 13.52", "C -6.72 -2.69 12.50", "C -6.25 -2.71 11.19", "C -6.39 -2.06 14.94", "C -7.73 -1.91 15.33", "C -8.07 -1.81 16.68", "C -7.09 -1.90 17.66", "C -5.75 -2.09 17.29", "C -5.41 -2.16 15.95", "H -3.48 -0.76 11.57", "H -4.29 -0.77 13.92", "H -7.64 -3.23 12.76", "H -6.80 -3.25 10.40", "H -8.50 -1.81 14.56", "H -9.11 -1.64 16.96", "H -7.36 -1.81 18.72", "H -4.98 -2.19 18.06", "H -4.36 -2.32 15.66"]}, "run_times": ["rev-vdW-DF2 relaxation of a molecule in VASP, with the learned potential PET-MAD-S choosing the steps (23 atoms): 359 s on 32 vCPUs (AMD EPYC).", "single points of a molecule in VASP, in rev-vdW-DF2, optB88-vdW, BEEF-vdW (23 atoms): 350 s on 32 vCPUs (AMD EPYC).", "single points of a molecule in VASP, in r²SCAN+rVV10 (23 atoms): 216 s on 32 vCPUs (Intel Xeon).", "rev-vdW-DF2 relaxation of a molecule in VASP, with the learned potential PET-MAD-S choosing the steps (2 atoms): 160 s on 8 vCPUs (AMD EPYC).", "single points of a molecule in VASP, in rev-vdW-DF2, optB88-vdW, BEEF-vdW (2 atoms): 206 s on 8 vCPUs (AMD EPYC).", "single points of a molecule in VASP, in r²SCAN+rVV10 (2 atoms): 183 s on 8 vCPUs (AMD EPYC).", "search over packings with the learned potential PET-MAD-S and D3, 2 runs (72 to 76 atoms): 370 to 374 s each on 32 vCPUs (AMD EPYC, Intel Xeon).", "rev-vdW-DF2 relaxation in VASP, with the learned potential PET-MAD-S choosing the steps, 6 runs (72 to 76 atoms): 2,495 to 4,260 s each on 32 vCPUs (AMD EPYC).", "rev-vdW-DF2 relaxation in VASP, with the learned potential PET-MAD-S choosing the steps, 12 runs (20 to 42 atoms): 1,213 to 3,087 s each on 16 vCPUs (AMD EPYC, Intel Xeon).", "single points in VASP, in rev-vdW-DF2, optB88-vdW, BEEF-vdW, 5 runs (72 to 76 atoms): 4,882 to 6,374 s each on 32 vCPUs (AMD EPYC, Intel Xeon).", "single points in VASP, in rev-vdW-DF2, optB88-vdW, BEEF-vdW, 7 runs (20 to 42 atoms): 3,075 to 5,940 s each on 16 vCPUs (AMD EPYC, Intel Xeon).", "single points in VASP, in r²SCAN+rVV10, 6 runs (20 to 76 atoms): 3,199 to 17,001 s each on 32 vCPUs (AMD EPYC, Intel Xeon).", "single points in VASP, in rev-vdW-DF2, with spin, 2 runs (72 to 76 atoms): 1,504 to 2,621 s each on 32 vCPUs (AMD EPYC).", "search over packings with the learned potential PET-MAD-S and D3 (42 atoms): 367 s on 16 vCPUs (AMD EPYC).", "single points in VASP, in rev-vdW-DF2, with spin (42 atoms): 1,634 s on 16 vCPUs (AMD EPYC)."]}